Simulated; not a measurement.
{"material": "Fm-3m LaMg₃(110) on Ia-3 Lu₂O₃(110)", "family": "metals on semiconductors and insulators", "design": {"substrate": "Lu2O3", "film": "LaMg3", "fit": 1}, "method": "One abrupt interface between two stoichiometric slabs in vacuum, at 0 K, with the film strained to the substrate. Indices are on the axes of each space group's standard setting. Each crystal was relaxed beforehand in r²SCAN+rVV10 in VASP. The learned potential PET-MAD ranked its faces and endings, and with D3 chose the arrangement, and but for magnetic metals and some other magnets set the film's thinning and inner displacements and each slab's far face, which DFT holds as they are. r²SCAN+rVV10 in our DFT code (PAW, 480 eV, dipole correction) relaxed up to 6 Å on each side of the interface, and the same atoms of each slab alone, for up to three pairs of endings. The values are those of the pair with the highest work of separation less the cost of its two cuts, which is the potential's less what the bare slabs gain in DFT. Band edges are those of the unstrained bulk crystals in HSE06, plus any spin–orbit shift from r²SCAN in VASP, lined up by the atoms' potentials in each slab's middle, and followed to the interface along any field there.", "check_against_measurements": {"summary": "The barriers were compared with published measurements on 249 pairs, whatever face was measured and with a pair's two barriers related by its measured gap, and were 0.45 eV off for electrons and 0.53 for holes (root mean square), with the largest misses on wide gaps. Their differences between two substrates under one metal beat predicting none, though for electrons only narrowly without the gaps of over 5 eV, but those between two metals on one substrate didn't: they were 0.44 eV off against 0.38, though 70% of those measured at 0.2 eV or more had the right sign. The works were compared with those of 62 pairs, mostly from liquid drops on ceramics or glass and then raised by 28% (the median by which the solid metals' calculated surface energies exceed their liquids' measured surface tensions), and were 0.76 J/m² too high on average, most of all on nitrides, SiC and diamond, and their differences were worse than predicting none (1.04 against 0.54 J/m²). The dipole is unchecked. Where two metals' barriers were calculated to differ by 0.65 eV or more, the measured difference was typically a third of that, so a ranking of metals is the calculation's, and may not hold in real contacts. The 25 electron barriers that were calculated at 0.6 eV or less, with 1.5 eV or more for holes, were 0.5 eV too low on average. About a fifth of the library was added after this comparison: most of its magnets, ordered alloys and semimetals, every crystal of over 24 atoms, and those with Pr, Nd or a noble gas. Eleven electron barriers with those metals, seven of them Cr's, were then 0.77 eV off, or 0.43 without Cr on BN, which was 2.2 eV too low. Three more were stopped unfinished.", "properties": {"electron barrier": {"bar": "missed, with an error in a change of substrate of 0.63 eV, against a bar of 0.40 and 1.31 for predicting no change", "least_change_taken_as_resolved": "0.65 eV"}, "hole barrier": {"bar": "missed, with an error in a change of substrate of 0.80 eV, against a bar of 0.40 and 1.71 for predicting no change", "least_change_taken_as_resolved": "0.8 eV"}}, "failed": {"a barrier's change between two metals on one substrate": "an error of 0.44 eV, against a bar of 0.40 and 0.38 for predicting no change", "work of separation": "an error in a change of 1.04 J/m², against a bar of 0.45 and 0.54 for predicting no change"}}, "warnings": ["The 4f electrons of Lu are held in the core, as for a trivalent atom, by pslibrary's PAW files with an added f projector that was set by agreement with VASP.", "Only those faces of Lu₂O₃ that have small cells were tried, so it may have one of lower energy.", "Nothing tests how far the two crystals would react in time, or whether this interface could be grown. Other faces, endings or oxygen contents can give very different values."], "caution": "Some of these results are doubtful; see the notes after them.", "substrate": {"formula": "Lu2O3", "space_group": "Ia-3", "face": "(110)", "cells_in_the_ending": 1, "outer_planes_before_relaxing": "Lu₃O₃, LuO₃ at 0.4 Å, LuO₃ at 1.8 Å, Lu₃O₂ at 2.2 Å", "on_the_relaxed_bare_face": "each element's outermost atom lies at a depth of 0.0 Å for O and 0.1 Å for Lu", "hse06_gap_eV": 5.72, "r2scan_rvv10_gap_without_spin_orbit_coupling_eV": 4.64, "spin_orbit_coupling_included": true, "bare_ionisation_energy_eV": 6.0, "bare_electron_affinity_eV": 0.29}, "film": {"formula": "LaMg3", "space_group": "Fm-3m", "face": "(110)", "cells_in_the_ending": 1, "outer_planes_before_relaxing": "LaMg₃, LaMg₃ at 2.6 Å", "on_the_relaxed_bare_face": "each element's outermost atom lies at a depth of 0.0 Å for Mg and 0.1 Å for La", "note": "The lattice lengths are the unstrained crystal's, and the bare levels the strained film's.", "bare_work_function_eV": 3.68}, "fit": "2 cells of LaMg₃(110) on 1 of Lu₂O₃(110), with [1-12] along [1-1-1], in 74.1 Å² and 140 atoms; the film is strained by −3.1% and −3.1% in the plane and +1.8% along its normal", "values": {"electron_barrier_eV": 1.35, "hole_barrier_eV": 4.36, "work_of_separation_J_per_m2": 1.43, "shortest_distance_across_A": 1.98, "interface_dipole_eV": 2.04}, "standard_errors": {"work_of_separation_J_per_m2": 0.01, "interface_dipole_eV": 0.1}, "definitions": {"electron_barrier_eV": "The substrate's conduction edge less the Fermi level.", "hole_barrier_eV": "The Fermi level less the substrate's valence edge.", "work_of_separation_J_per_m2": "The energy to part the interface into two relaxed slabs, with the film still strained.", "shortest_distance_across_A": "The shortest distance between an atom of the substrate and one of the film.", "interface_dipole_eV": "How far joining raises the film's levels against the substrate's, from where a common vacuum level puts them.", "standard_errors": "Rough allowances for tied endings, a field in a slab, charge in r²SCAN's bands or a semimetal's gap on the k-mesh. They aren't statistical, and leave out the method's own error."}, "search": ["the learned potential PET-MAD, with D3's dispersion, relaxed 32 placings of 2 pairs of endings, and has a work of separation of 1.58 J/m² for this one", "Lu₂O₃ ends, before relaxing and in one cell of its face, in Lu₃O₃, LuO₃ at 0.4 Å, LuO₃ at 1.8 Å, Lu₃O₂ at 2.2 Å", "LaMg₃ ends, before relaxing and in one cell of its face, in LaMg₃, LaMg₃ at 2.6 Å"], "other_endings": ["in the same DFT with Lu₂O₃ ending in LuO₃, Lu₃O₂ at 0.4 Å, O at 0.6 Å, Lu₃O₃ at 2.0 Å, which ranks 0.02 J/m² behind: electron barrier 1.35 eV, hole barrier 4.36 eV, dipole +1.83 eV and work of separation 1.41 J/m², with a bare ionisation energy of 6.21 eV for Lu₂O₃ and Mg–O nearest across (its joined cell's furthest atom, of Mg, moved 2.13 Å; less sure, for a rearranged joined cell)", "another pair of endings ties with the first, in this ranking or in the potential's alone, so its values could have come first"], "bonding": "shortest distance across 1.98 Å (Mg–O, the film's atom first); contacts within 1.17 times their covalent radii and 0.7 Å of both atoms' shortest: Mg–O 4.0 per nm² at 1.98–2.07 Å, La–O 2.7 per nm² at 2.46–2.55 Å, Mg–Lu 5.4 per nm² at 3.55–3.62 Å", "structure": {"cell_A": [[8.868, 0.0, 0.0], [-2.956, 8.36, 0.0], [0.0, 0.0, 44.8]], "symbols": "O Lu O O Lu Lu O O Lu O Lu O O O Lu Lu O O O Lu O Lu O O Lu Lu O O Lu O Lu O O O Lu Lu O O O Lu O Lu O O Lu Lu O O Lu O Lu O O O Lu Lu O O O Lu O Lu O O Lu Lu O O Lu O Lu O O O Lu Lu O O O Lu O Lu O O Lu Lu O O Lu O Lu O O O Lu Lu O O O Lu La Mg Mg Mg La Mg Mg Mg La Mg Mg Mg La Mg Mg Mg La Mg Mg Mg La Mg Mg Mg La Mg Mg Mg La Mg Mg Mg La Mg Mg Mg La Mg Mg Mg", "substrate_atoms": 100, "positions_from_the_learned_potential_A": [[0.83, 4.13, 7.22], [4.18, 0.21, 7.45], [3.72, 2.29, 7.3], [6.44, 5.72, 7.44], [1.49, 2.15, 7.62], [4.46, 6.32, 7.66], [2.37, 6.75, 7.46], [8.2, 1.87, 7.81], [-1.2, 4.03, 7.8], [2.19, 0.01, 7.84], [1.67, 5.17, 8.89], [5.08, 7.59, 9.17], [5.08, 0.77, 9.23], [3.91, 5.05, 9.2], [4.25, 2.89, 9.3], [-1.66, 7.02, 9.22], [6.37, 3.28, 9.47], [2.0, 3.0, 9.5], [-0.44, 5.22, 9.45], [7.23, 1.23, 9.56], [-0.72, 8.26, 10.82], [4.23, 6.41, 10.94], [1.97, 6.21, 10.9], [-0.43, 2.23, 11.09], [-1.47, 4.19, 11.16], [1.47, 8.36, 11.18], [6.36, 6.13, 11.24], [3.94, 2.16, 11.4], [1.69, 1.96, 11.39], [6.63, 0.07, 11.5], [-1.28, 7.18, 12.75], [6.36, 3.13, 12.82], [3.93, 5.41, 12.83], [-0.45, 5.08, 12.91], [1.67, 5.5, 12.99], [7.59, 1.32, 12.99], [1.98, 3.36, 13.07], [0.83, 7.59, 13.14], [0.83, 0.77, 13.15], [4.24, 3.27, 13.23], [3.79, 8.36, 14.48], [7.19, 4.32, 14.56], [-2.25, 6.5, 14.56], [3.66, 1.77, 14.71], [4.43, 6.27, 14.8], [1.48, 2.09, 14.8], [-0.7, 2.41, 14.88], [2.25, 6.04, 15.03], [1.67, 8.22, 15.04], [5.08, 4.18, 15.12], [7.59, 0.91, 16.37], [2.12, 3.41, 16.44], [-0.83, 4.95, 16.45], [0.97, 0.82, 16.53], [-1.67, 7.04, 16.61], [4.24, 2.86, 16.61], [0.45, 7.46, 16.69], [4.94, 7.13, 16.76], [5.46, 1.05, 16.77], [1.28, 5.36, 16.85], [5.21, 4.09, 18.1], [1.28, 2.23, 18.18], [7.9, 2.05, 18.18], [2.51, 6.41, 18.33], [4.43, -0.0, 18.42], [-1.48, 4.18, 18.42], [3.4, 1.95, 18.5], [-1.98, 6.31, 18.65], [4.63, 6.13, 18.66], [0.7, 4.27, 18.74], [4.63, 3.0, 19.99], [0.45, 7.29, 20.09], [0.97, 1.22, 20.1], [5.48, 0.91, 20.15], [7.59, 1.32, 20.24], [1.65, 5.49, 20.24], [4.97, 7.53, 20.37], [6.76, 3.44, 20.52], [3.77, 4.94, 20.4], [-1.66, 7.44, 20.46], [0.75, 4.25, 21.88], [4.28, 0.13, 21.79], [3.65, 2.35, 21.82], [6.72, 5.97, 22.11], [1.48, 2.14, 22.03], [4.46, 6.2, 22.05], [2.3, 6.58, 22.16], [8.15, 1.81, 22.36], [-1.33, 3.99, 22.48], [2.15, 0.08, 22.39], [1.75, 5.11, 23.67], [5.12, 7.41, 23.83], [5.15, 0.81, 23.57], [3.98, 4.88, 23.72], [4.2, 2.74, 23.91], [-1.61, 7.2, 23.83], [6.44, 3.15, 24.28], [1.96, 2.93, 24.0], [-0.25, 5.64, 24.37], [7.14, 0.96, 24.03], [6.08, 2.18, 37.45], [0.16, 0.09, 37.22], [3.23, 7.33, 37.58], [5.97, 5.39, 37.58], [4.6, 6.36, 34.85], [4.6, 0.08, 34.84], [-1.25, 7.36, 34.76], [7.5, 1.17, 34.77], [6.08, 2.18, 32.14], [0.17, 0.09, 32.14], [3.16, 7.38, 32.14], [6.04, 5.34, 32.14], [4.79, 6.23, 29.24], [4.57, 0.06, 29.69], [-1.18, 7.48, 29.51], [7.37, 1.09, 29.4], [6.52, 3.06, 26.66], [0.17, 0.01, 26.95], [2.87, 7.69, 26.99], [4.69, 6.01, 25.27], [0.17, 6.36, 37.45], [3.12, 4.27, 37.22], [0.27, 3.15, 37.58], [3.01, 1.21, 37.58], [1.65, 2.18, 34.85], [-1.31, 4.26, 34.84], [4.66, 3.18, 34.76], [1.59, 5.35, 34.77], [0.17, 6.36, 32.14], [3.13, 4.27, 32.14], [0.21, 3.19, 32.14], [3.09, 1.16, 32.14], [1.46, 2.3, 29.29], [-1.28, 4.29, 29.7], [4.61, 3.05, 29.49], [1.68, 5.46, 29.56], [-0.11, 5.91, 26.74], [3.06, 4.29, 27.14], [1.12, 2.49, 25.73], [3.44, 1.01, 26.95]], "relaxed_positions_A": [[0.83, 4.13, 7.22], [4.18, 0.21, 7.45], [3.72, 2.29, 7.3], [6.44, 5.72, 7.44], [1.49, 2.15, 7.62], [4.46, 6.32, 7.66], [2.37, 6.75, 7.46], [8.2, 1.87, 7.81], [-1.2, 4.03, 7.8], [2.19, 0.01, 7.84], [1.67, 5.17, 8.89], [5.08, 7.59, 9.17], [5.08, 0.77, 9.23], [3.91, 5.05, 9.2], [4.25, 2.89, 9.3], [-1.66, 7.02, 9.22], [6.37, 3.28, 9.47], [2.0, 3.0, 9.5], [-0.44, 5.22, 9.45], [7.23, 1.23, 9.56], [-0.72, 8.26, 10.82], [4.23, 6.41, 10.94], [1.97, 6.21, 10.9], [-0.43, 2.23, 11.09], [-1.47, 4.19, 11.16], [1.47, 8.36, 11.18], [6.36, 6.13, 11.24], [3.94, 2.16, 11.4], [1.69, 1.96, 11.39], [6.63, 0.07, 11.5], [-1.28, 7.18, 12.75], [6.36, 3.13, 12.82], [3.93, 5.41, 12.83], [-0.45, 5.08, 12.91], [1.67, 5.5, 12.99], [7.59, 1.32, 12.99], [1.98, 3.36, 13.07], [0.83, 7.59, 13.14], [0.83, 0.77, 13.15], [4.24, 3.27, 13.23], [3.79, 8.36, 14.48], [7.19, 4.32, 14.56], [-2.25, 6.5, 14.56], [3.66, 1.77, 14.71], [4.43, 6.27, 14.8], [1.48, 2.09, 14.8], [-0.7, 2.41, 14.88], [2.25, 6.04, 15.03], [1.67, 8.22, 15.04], [5.08, 4.18, 15.12], [7.59, 0.91, 16.37], [2.12, 3.41, 16.44], [-0.83, 4.95, 16.45], [0.97, 0.82, 16.53], [-1.67, 7.04, 16.61], [4.24, 2.86, 16.61], [0.45, 7.46, 16.69], [4.94, 7.13, 16.76], [5.46, 1.05, 16.77], [1.28, 5.36, 16.85], [5.21, 4.09, 18.1], [1.28, 2.23, 18.18], [7.9, 2.05, 18.18], [2.51, 6.41, 18.33], [4.43, 0.0, 18.42], [-1.48, 4.18, 18.42], [3.4, 1.95, 18.5], [-1.98, 6.31, 18.65], [4.63, 6.13, 18.66], [0.7, 4.27, 18.74], [4.65, 3.0, 19.98], [0.44, 7.3, 20.03], [0.96, 1.22, 20.06], [5.48, 0.91, 20.1], [7.59, 1.34, 20.24], [1.67, 5.5, 20.22], [4.96, 7.54, 20.3], [6.77, 3.44, 20.46], [3.78, 4.94, 20.35], [-1.67, 7.45, 20.45], [0.8, 4.22, 21.79], [4.26, 0.14, 21.75], [3.63, 2.32, 21.74], [6.68, 5.96, 22.01], [1.49, 2.12, 22.01], [4.45, 6.23, 22.0], [2.29, 6.58, 22.08], [8.17, 1.85, 22.3], [-1.28, 4.04, 22.47], [2.13, 0.04, 22.34], [1.76, 5.08, 23.58], [5.08, 7.45, 23.7], [5.21, 0.86, 23.42], [3.98, 4.89, 23.6], [4.24, 2.75, 23.82], [-1.65, 7.15, 23.76], [6.44, 3.17, 24.15], [2.02, 2.94, 23.92], [-0.28, 5.57, 24.15], [7.15, 1.01, 23.97], [6.13, 2.28, 37.52], [0.22, 0.19, 37.28], [3.28, 7.43, 37.65], [6.02, 5.49, 37.65], [4.65, 6.46, 34.92], [4.65, 0.18, 34.91], [-1.2, 7.46, 34.83], [7.55, 1.28, 34.84], [6.13, 2.28, 32.21], [0.22, 0.19, 32.21], [3.22, 7.48, 32.21], [6.1, 5.44, 32.21], [4.77, 6.35, 29.39], [4.62, 0.16, 29.66], [-1.13, 7.51, 29.48], [7.44, 1.21, 29.42], [6.56, 3.1, 26.6], [0.18, 0.03, 26.89], [2.93, 7.83, 26.93], [4.57, 6.07, 25.16], [0.22, 6.46, 37.52], [3.17, 4.37, 37.28], [0.32, 3.25, 37.65], [3.06, 1.31, 37.65], [1.7, 2.28, 34.92], [-1.26, 4.36, 34.91], [4.71, 3.28, 34.83], [1.64, 5.46, 34.84], [0.22, 6.46, 32.21], [3.18, 4.37, 32.21], [0.26, 3.3, 32.21], [3.14, 1.26, 32.21], [1.57, 2.34, 29.43], [-1.24, 4.38, 29.7], [4.69, 3.17, 29.49], [1.67, 5.52, 29.55], [-0.02, 5.99, 26.65], [3.08, 4.34, 27.12], [1.17, 2.5, 25.65], [3.5, 1.11, 26.9]], "largest_force_eV_per_A": 0.06}, "notes_on_the_results": {"known_limit": "Against measurements of liquid metals on crystals with a gap, this method's works of separation did worse than predicting no change. They are those of ideal, clean faces, and can be many times the measured ones, above all on diamond, SiC and nitrides. Where our DFT code holds a lanthanide's 4f shell in the core, it uses pslibrary's PAW files with an added f projector. That projector was set by agreement with VASP, so a repeat in VASP isn't wholly independent. ", "warnings": ["The joined cell has rearranged, moving an atom of Mg in LaMg₃ by 2.3 Å, and another search could end elsewhere."]}, "run_times": ["structure search with the learned potential PET-MAD and D3 (140 atoms): 250 s on 16 vCPUs (Intel Xeon).", "r²SCAN+rVV10 potentials and edges of a bulk crystal in our DFT code (40 atoms): 13 s on 16 vCPUs (AMD EPYC).", "HSE06 band edges of a bulk crystal in our DFT code (40 atoms): 102 s on 60 vCPUs (AMD EPYC).", "r²SCAN+rVV10 relaxation of a slab in our DFT code, 4 runs (100 to 140 atoms): 339 to 2,864 s each on 16 vCPUs (Intel Xeon).", "r²SCAN+rVV10 single point of a slab in our DFT code, 4 runs (100 to 140 atoms): 324 to 2,975 s each on 16 vCPUs (Intel Xeon).", "r²SCAN+rVV10 relaxation of a slab in our DFT code (40 atoms): 56 s on 16 vCPUs (AMD EPYC).", "r²SCAN+rVV10 single point of a slab in our DFT code (40 atoms): 84 s on 16 vCPUs (Intel Xeon)."]}